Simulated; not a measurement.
{"formula": "Sr3CaPtO6", "space_group": "R-3c", "property": "elastic stiffness", "method": {"name": "r²SCAN, from the stresses under strains of about 1% with the atoms relaxed, at 0 K", "program": "dft", "known_error": "In our tests of r²SCAN on semiconductors and insulators without moments, the bulk modulus was typically 6% from the measured one (167 crystals), and the shear modulus 4%, mostly too high (57)."}, "notes": ["The constants are the independent ones, in Voigt's notation, with x along a and y in the plane of a and b.", "The first three moduli are a polycrystal's, as Hill's means of Reuss's and Voigt's bounds, and they give the sound speeds and the Debye temperature. The hydrostatic bulk modulus is a single crystal's, in the limit of zero pressure. The minimum conductivity is Cahill's estimate of what vibrations alone would carry in the same solid fully disordered, at high temperature, and isn't the crystal's.", "An elastically stable crystal can still have unstable vibrations.", "The values leave out spin–orbit coupling.", "The remaining notes are on the crystal's structure and ground state.", "In our tests on compounds of Rh, Ir, Pd, Pt or Au with oxygen or a halogen, the gap in r²SCAN was typically 30 to 50% narrower than HSE06's, which may itself be too wide."], "structure": {"cell": {"a": 9.733, "c": 11.504}, "sites": [["Sr", "18e", 0.3652, 0, 0.25], ["Ca", "6a", 0, 0, 0.25], ["Pt", "6b", 0, 0, 0], ["O", "36f", 0.0242, 0.1802, 0.3938]], "relaxed_in": "r²SCAN", "starting_structure": "a guess, made by putting other elements into another crystal's structure, and relaxing or resizing it with learned potentials"}, "values": {"bulk_modulus_GPa": 113, "shear_modulus_GPa": 63.0, "young_modulus_GPa": 159, "poisson_ratio": 0.26, "elastically_stable": true, "elastic_constants_GPa": {"C11": 182, "C12": 73.9, "C13": 67.2, "C33": 239, "C44": 67.4, "C14": 7.7}, "density_g_per_cm3": 6.27, "hydrostatic_bulk_modulus_GPa": 112, "bulk_modulus_bounds_GPa": [112, 113], "shear_modulus_bounds_GPa": [61.9, 64.1], "universal_anisotropy_index": 0.19, "bulk_over_shear_modulus": 1.79, "young_moduli_along_x_y_z_GPa": [143, 143, 203], "linear_compressibilities_along_x_y_z_per_TPa": [3.29, 3.29, 2.34], "longitudinal_sound_speed_km_per_s": 5.6, "transverse_sound_speed_km_per_s": 3.17, "mean_sound_speed_km_per_s": 3.52, "debye_temperature_K": 432, "minimum_lattice_thermal_conductivity_W_per_m_K": 1.1}, "ground_state": {"method": "r²SCAN", "program": "dft", "energy_above_hull_meV_per_atom": 0, "magnetic_order": "none"}, "run_times": {"this_property": ["r²SCAN relaxation in a fixed cell for the elastic constants, 4 runs (22 atoms, 54 k-points, 4 steps): 14 to 18 s each on 16 vCPUs (AMD EPYC), summing to 63 s."]}}